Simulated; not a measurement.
{"series": "Wet etching by OH⁻ with N(CH₃)₄⁺, with 3 further water molecules: Ge–GeH₃, with OH or GeH₃ on the centre", "what_changes": "the number of GeH₃ groups on the centre", "about": "These values are gathered from the members' own records, and the series may have further members that aren't given here. A pair of members is compared in the methods that have both. The methods disagree on it if two put it in opposite orders, each by more than any stated margin, and it's otherwise too close to tell if one is within that margin. Signs are counted likewise. A percentage is null where the mean size is within the margin. Agreement between methods doesn't show that they're right.", "quantities": [{"quantity": "the free-energy barrier at 25 °C, in kJ/mol, as the largest rise from the separate reactants, their complex or an intermediate", "methods_and_checks": ["Each cluster is a free molecule, whose name gives the bond that breaks after a dash, or as atoms 1 and 2 of its SMILES, and one step's rate isn't a film's etch rate. The functionals' values are def2-TZVPD single points by PySCF 2.15.1, in SMD water unless another continuum is named, on B3LYP-D4's structures, which a learned potential proposed, and with B3LYP-D4's vibrations. Any CCSD(T) is Psi4 1.11's DLPNO, with MP2's correction to the basis limit and ωB97M-V's solvation. The separate reactants are the cluster alone, and the etchant with its waters, each at 1 mol/L but for water, which is pure. Every method's barrier is along the path whose top is the lowest found by ωB97M-V, though it may start from a minimum beside that path, and every method's highest free energy is on that same path, which needn't be the lowest by the other methods. These calculations missed their check against measurements. ωB97M-V's barriers are 13 kJ/mol (17%) off on average for molecules in water, and order 49 of 53 clearly different pairs rightly, but its differences are about as far off as the measured ones are large. Against films' etch rates it's 27 kJ/mol (30%) off for Si, Ge and their compounds, and 44 (54%) too low for metals' oxides. It orders only 24 of 35 clear pairs of films rightly, and wrongly makes nitride faster than silica in dilute HF, and Ge slower than Si in H₂O₂.", "Water's own path also runs in such a bath, so a barrier above water's doesn't mean that this etchant slows the step.", "The etchant's parts start together, and the cost of bringing them together from a dilute bath is left out."], "members": [{"member": "Ge(OH)₃–GeH₃", "note": "Associative. Its zero leaves out the coming together of C₄H₁₂N⁺ and OH⁻ from a dilute bath, whose free energy is +6 kJ/mol by ωB97M-V at 1 mol/L, from three waters round each.", "ωB97M-V": 69.2, "PBE0-D3(BJ)": 66.0, "r²SCAN-D4": 55.4, "LC-ωPBE-D3(BJ)": 78.1, "ωB97M-V in C-PCM": 58.4}, {"member": "Ge(GeH₃)(OH)₂–GeH₃", "note": "Associative. Its zero leaves out the coming together of C₄H₁₂N⁺ and OH⁻ from a dilute bath, whose free energy is +6 kJ/mol by ωB97M-V at 1 mol/L, from three waters round each.", "ωB97M-V": 63.0, "PBE0-D3(BJ)": 61.4, "r²SCAN-D4": 56.2, "LC-ωPBE-D3(BJ)": 71.6, "ωB97M-V in C-PCM": 48.6}, {"member": "Ge(GeH₃)₂(OH)–GeH₃", "note": "Direct. Its zero leaves out the coming together of C₄H₁₂N⁺ and OH⁻ from a dilute bath, whose free energy is +6 kJ/mol by ωB97M-V at 1 mol/L, from three waters round each.", "ωB97M-V": 73.4, "PBE0-D3(BJ)": 76.3, "r²SCAN-D4": 77.2, "LC-ωPBE-D3(BJ)": 82.1, "ωB97M-V in C-PCM": 76.4}, {"member": "Ge(GeH₃)₃–GeH₃", "note": "Direct. Its zero leaves out the coming together of C₄H₁₂N⁺ and OH⁻ from a dilute bath, whose free energy is +6 kJ/mol by ωB97M-V at 1 mol/L, from three waters round each.", "ωB97M-V": 110.1, "PBE0-D3(BJ)": 106.8, "r²SCAN-D4": 105.3, "LC-ωPBE-D3(BJ)": 118.0, "ωB97M-V in C-PCM": 106.9}], "agreement": {"margin": 4.0, "all methods": {"on_each_member's_sign": {"agree": 4, "disagree": 0}, "on_each_pair's_order": {"agree": 4, "disagree": 0, "too_close_to_tell": 2}}, "PBE0-D3(BJ) against ωB97M-V": {"on_each_member's_sign": {"agree": 4, "disagree": 0}, "on_each_pair's_order": {"agree": 6, "disagree": 0}, "mean_difference": -1.3, "mean_absolute_difference_as_percent_of_the_mean_size": 3.5, "mean_absolute_difference_in_changes_between_members_as_percent_of_their_mean_size": 13.9}, "r²SCAN-D4 against ωB97M-V": {"on_each_member's_sign": {"agree": 4, "disagree": 0}, "on_each_pair's_order": {"agree": 5, "disagree": 0, "too_close_to_tell": 1}, "mean_difference": -5.4, "mean_absolute_difference_as_percent_of_the_mean_size": 9.2, "mean_absolute_difference_in_changes_between_members_as_percent_of_their_mean_size": 37.7}, "LC-ωPBE-D3(BJ) against ωB97M-V": {"on_each_member's_sign": {"agree": 4, "disagree": 0}, "on_each_pair's_order": {"agree": 5, "disagree": 0, "too_close_to_tell": 1}, "mean_difference": 8.52, "mean_absolute_difference_as_percent_of_the_mean_size": 10.8, "mean_absolute_difference_in_changes_between_members_as_percent_of_their_mean_size": 2.1}, "ωB97M-V in C-PCM against ωB97M-V": {"on_each_member's_sign": {"agree": 4, "disagree": 0}, "on_each_pair's_order": {"agree": 6, "disagree": 0}, "mean_difference": -6.35, "mean_absolute_difference_as_percent_of_the_mean_size": 9.9, "mean_absolute_difference_in_changes_between_members_as_percent_of_their_mean_size": 41.1}}}, {"quantity": "the path's highest free energy above the separate reactants at 25 °C, in kJ/mol", "methods_and_checks": ["Each cluster is a free molecule, whose name gives the bond that breaks after a dash, or as atoms 1 and 2 of its SMILES, and one step's rate isn't a film's etch rate. The functionals' values are def2-TZVPD single points by PySCF 2.15.1, in SMD water unless another continuum is named, on B3LYP-D4's structures, which a learned potential proposed, and with B3LYP-D4's vibrations. Any CCSD(T) is Psi4 1.11's DLPNO, with MP2's correction to the basis limit and ωB97M-V's solvation. The separate reactants are the cluster alone, and the etchant with its waters, each at 1 mol/L but for water, which is pure. Every method's barrier is along the path whose top is the lowest found by ωB97M-V, though it may start from a minimum beside that path, and every method's highest free energy is on that same path, which needn't be the lowest by the other methods. These calculations missed their check against measurements. ωB97M-V's barriers are 13 kJ/mol (17%) off on average for molecules in water, and order 49 of 53 clearly different pairs rightly, but its differences are about as far off as the measured ones are large. Against films' etch rates it's 27 kJ/mol (30%) off for Si, Ge and their compounds, and 44 (54%) too low for metals' oxides. It orders only 24 of 35 clear pairs of films rightly, and wrongly makes nitride faster than silica in dilute HF, and Ge slower than Si in H₂O₂.", "Water's own path also runs in such a bath, so a barrier above water's doesn't mean that this etchant slows the step.", "The etchant's parts start together, and the cost of bringing them together from a dilute bath is left out."], "members": [{"member": "Ge(OH)₃–GeH₃", "ωB97M-V": 69.2, "PBE0-D3(BJ)": 66.0, "r²SCAN-D4": 55.4, "LC-ωPBE-D3(BJ)": 78.1, "ωB97M-V in C-PCM": 49.9}, {"member": "Ge(GeH₃)(OH)₂–GeH₃", "ωB97M-V": 63.0, "PBE0-D3(BJ)": 60.9, "r²SCAN-D4": 51.6, "LC-ωPBE-D3(BJ)": 71.6, "ωB97M-V in C-PCM": 44.8}, {"member": "Ge(GeH₃)₂(OH)–GeH₃", "ωB97M-V": 73.4, "PBE0-D3(BJ)": 74.2, "r²SCAN-D4": 74.1, "LC-ωPBE-D3(BJ)": 82.1, "ωB97M-V in C-PCM": 76.4}, {"member": "Ge(GeH₃)₃–GeH₃", "ωB97M-V": 110.1, "PBE0-D3(BJ)": 106.8, "r²SCAN-D4": 105.3, "LC-ωPBE-D3(BJ)": 118.0, "ωB97M-V in C-PCM": 106.9}], "agreement": {"margin": 4.0, "all methods": {"on_each_member's_sign": {"agree": 4, "disagree": 0}, "on_each_pair's_order": {"agree": 4, "disagree": 0, "too_close_to_tell": 2}}, "PBE0-D3(BJ) against ωB97M-V": {"on_each_member's_sign": {"agree": 4, "disagree": 0}, "on_each_pair's_order": {"agree": 6, "disagree": 0}, "mean_difference": -1.95, "mean_absolute_difference_as_percent_of_the_mean_size": 3.0, "mean_absolute_difference_in_changes_between_members_as_percent_of_their_mean_size": 9.2}, "r²SCAN-D4 against ωB97M-V": {"on_each_member's_sign": {"agree": 4, "disagree": 0}, "on_each_pair's_order": {"agree": 5, "disagree": 0, "too_close_to_tell": 1}, "mean_difference": -7.33, "mean_absolute_difference_as_percent_of_the_mean_size": 9.7, "mean_absolute_difference_in_changes_between_members_as_percent_of_their_mean_size": 34.4}, "LC-ωPBE-D3(BJ) against ωB97M-V": {"on_each_member's_sign": {"agree": 4, "disagree": 0}, "on_each_pair's_order": {"agree": 5, "disagree": 0, "too_close_to_tell": 1}, "mean_difference": 8.52, "mean_absolute_difference_as_percent_of_the_mean_size": 10.8, "mean_absolute_difference_in_changes_between_members_as_percent_of_their_mean_size": 2.1}, "ωB97M-V in C-PCM against ωB97M-V": {"on_each_member's_sign": {"agree": 4, "disagree": 0}, "on_each_pair's_order": {"agree": 6, "disagree": 0}, "mean_difference": -9.42, "mean_absolute_difference_as_percent_of_the_mean_size": 13.8, "mean_absolute_difference_in_changes_between_members_as_percent_of_their_mean_size": 56.3}}}]}